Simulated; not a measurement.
{"formula": "Cs4Pa3Si4O17", "space_group": "C2/m", "property": "plasma frequency and Fermi velocity", "method": {"name": "r²SCAN", "program": "The DFT code and BoltzTraP2 26.3.1", "known_error": "In our tests on 28 metals, its plasma frequencies missed the measured ones by 13% in the median and were mostly too high, most of all in the magnets Fe and FeSn, at 1.7 and 2.6 times the measured."}, "notes": ["BoltzTraP2 interpolated the bands from 322 irreducible k-points. The sums over the Fermi surface are at 300 K, without spin–orbit coupling. The plasma frequency is Drude's, unscreened. All electrons are taken to have one mean free path λ, which isn't calculated. Correlations that make electrons heavier are left out.", "In reality an actinide's 5f bands are much changed by spin–orbit coupling and by correlation, which are left out, so these figures are only a rough guide wherever those bands reach the Fermi level.", "These are the figures of the magnetic order that is given, and can change much with that order.", "The remaining notes are on the crystal's structure and ground state.", "Few compounds of Pa have been made, so a missing competing phase is likelier than usual.", "A partly filled 5f shell has several states in r²SCAN, and a calculation can end in one that is up to 0.1 eV per atom above the lowest, with another gap and another ranking of the magnetic orders.", "r²SCAN can give a metal moments that are too large, or that the real one lacks, and can choose the wrong order."], "caution": "Some of these results are doubtful; see the notes after them.", "structure": {"cell": {"a": 11.699, "b": 7.594, "c": 11.998, "beta": 107.54}, "sites": [["Cs", "4i", 0.3171, 0, 0.4823], ["Cs", "4i", 0.3503, 0, 0.0782], ["Pa", "2a", 0, 0, 0], ["Pa", "4i", 0.0508, 0, 0.6873], ["Si", "8j", 0.1602, 0.2947, 0.2335], ["O", "2c", 0, 0, 0.5], ["O", "4i", 0.0954, 0, 0.8772], ["O", "4i", 0.3863, 0, 0.7857], ["O", "8j", 0.091, 0.2024, 0.3172], ["O", "8j", 0.1239, 0.204, 0.105], ["O", "8j", 0.1959, 0.2046, 0.7029]], "relaxed_in": "r²SCAN", "starting_structure": "a guess, made by putting other elements into another crystal's structure, and relaxing or resizing it with learned potentials"}, "values": {"plasma_frequency_eV": 0.18, "rms_fermi_velocity_1e5_m_per_s": 0.2, "resistivity_times_mean_free_path_1e-16_ohm_m2": 338, "lowest_plasma_frequency_eV": 0.04, "highest_plasma_frequency_eV": 0.3, "resistivity_times_mean_free_path_along_best_axis_1e-16_ohm_m2": 122, "resistivity_times_mean_free_path_along_worst_axis_1e-16_ohm_m2": null, "spin_polarisation_of_current_percent": 100}, "ground_state": {"method": "r²SCAN", "program": "dft", "energy_above_hull_meV_per_atom": 0, "magnetic_order": "ferromagnetic", "kind_of_order_is_decided_in_this_method": false}, "notes_on_the_results": {"notes": ["The plasma frequency is 0.30 eV along c, 0.05 normal to the bc plane and 0.04 along b, with a root mean square of 0.18.", "The resistivity times λ is 122 × 10⁻¹⁶ Ω m² along c, 2600 normal to the bc plane and 3100 along b, with a harmonic mean of 338. A product of over 999 isn't given as a value, since it is only rough, and the k-mesh's noise can make it far too low.", "The mean plasma frequency is 0.18 eV for the majority spin and 0.00 eV for the minority spin, which add in squares. In these sums the two spins have 0.55 and 0.00 states per eV and atom. With one relaxation time, the current's spin polarisation is 100%, in favour of the majority spin.", "A plasma frequency under 0.2 eV may be mostly the k-mesh's noise.", "The remaining notes are on the crystal's structure and ground state.", "The ground state's moments on protactinium are the spins alone, without the orbital moments that spin–orbit coupling brings. The real moments on protactinium, and their order, may be quite different, or they may vanish.", "The magnetic order is undecided, since the lowest states are too close to rank with confidence.", "The ground state's Fermi level lies less than 0.1 eV above a gap of about 3.4 eV, with 1 electron between them for every 28 atoms. A functional without exact exchange, or a high symmetry, can spread out a carrier that the real crystal traps. r²SCAN puts the filled 5f levels of protactinium too high and the empty ones too low, which can close a gap, and then makes its magnetic order unreliable. Such salts are usually insulators, so the real crystal may well have a gap."]}, "run_times": {"this_property": ["r²SCAN single point with band energies, 5 runs (28 atoms, 240 k-points, spin-polarised): from 2.0 min (bands at 320 k-points) to 2.9 min (bands at 132 k-points) on 16 vCPUs, summing to 12 min.", "BoltzTraP2, band interpolation and Boltzmann transport, 3 runs (28 atoms, 4 bands): from 3 s (46 irreducible k-points) to 3 s (322 irreducible k-points) on 4 vCPUs (AMD EPYC), summing to 9 s.", "Together these used 3.3 vCPU-hours."]}}